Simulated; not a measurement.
{"property": "segregation of a dopant, solute or vacancy to a planar fault", "host": "Ag", "host_structure": "fcc", "fault": "top of the slip by 1/6[1 1 -2] on (1 1 1)", "guest": "V on a site of Ag", "series": ["Guests on sites of Ag at the top of the slip by 1/6[1 1 -2] on (1 1 1) in fcc Ag"], "definition": "A segregation energy is that of the cell with the guest at a site, less that with it at the reference, 10.7 Å from the fault's middle. A negative one means that the fault binds the guest. The crystal has slipped by 0.52 of the vector, where its energy is highest, so a negative one lowers the barrier to slip.", "method": "r²SCAN, with plane waves and PAW, in a fixed periodic cell of 108 sites, in which the faults lie 21 Å apart and the guest 10.1 Å from its images. The learned potential PET-MAD, which knows no charge, relaxed 15 starts, with the guest or its neighbours pushed off each site. r²SCAN relaxed every atom, from each ideal site, keeping each start's symmetry, with each atomic plane's centre held sideways. The plane waves faded out smoothly about a cutoff of 420 eV, with Gaussian smearing of 0.2 eV, and energies are taken to zero width. It was relaxed on 4×4×1 k-points, and its energy is on 6×6×2. The DFT code's search for lower electronic states ran on each final structure, on the coarser mesh, and included magnetic ones. PBEsol and RPBE repeated the main sites as single points on r²SCAN's structures, at 360 and 360 eV. The structures were scaled by 0.988 for PBEsol and 1.026 for RPBE, which brings the pure host to that functional's own volume. There is no spin–orbit coupling, and no vibration or temperature. Neighbours are listed out to 3.54 Å, or to 1.22 times the nearest one's distance if that is more.", "known_errors": "These segregation energies haven't been checked against measurements. Wider or longer cells, or denser k-meshes, moved the energies of ten substitutional solutes in nonmagnetic elemental metals by 0.005 eV (5%) on average, and at most by 0.02. Larger cells weren't tried in compounds. A search with three times the starts and no symmetry changed one of 13 cases drawn at random, none of them an interstitial, by over 0.01 eV. That was Ni in TiN, by 0.06, which can leave its site in several directions. A metal's expansion is an estimate, corrected by the finer mesh's stress and a guessed stiffness, and can differ by 0.05 Å from its relaxed structure's.", "segregation_energy_on_the_site_nearest_the_fault's_middle_eV": {"r2SCAN": 0.032, "PBEsol": 0.045, "RPBE": 0.034}, "agreement": "The methods agree on the sign. They span 0.013, or 35% of their mean size.", "lowest_site_near_the_fault": {"height_ang": -5.96, "segregation_energy_eV": {"r2SCAN": 0.001, "PBEsol": 0.004, "RPBE": 0.0}}, "sites": [{"height_ang": -1.22, "segregation_energy_eV": {"r2SCAN": 0.032, "PBEsol": 0.045, "RPBE": 0.034}, "r2SCAN": {"without_the_guest": {"neighbours_ang": "2 Ag at 2.839, 9 Ag at 2.904, 1 Ag at 3.479, 1 Ag at 3.527", "bader_charge_e": 0.0}, "neighbours_ang": "2 Ag at 2.824, 4 Ag at 2.893, 2 Ag at 2.898, 3 Ag at 2.903, 1 Ag at 3.451, 1 Ag at 3.492", "move_off_the_site_ang": 0.02, "bader_charge_e": 0.94, "moment_muB": 2.92, "segregation_on_the_coarser_mesh_eV": 0.021}}, {"height_ang": -3.59, "segregation_energy_eV": {"r2SCAN": 0.005, "PBEsol": 0.009, "RPBE": 0.003}, "r2SCAN": {"without_the_guest": {"neighbours_ang": "12 Ag at 2.903", "bader_charge_e": 0.0}, "neighbours_ang": "12 Ag at 2.893", "move_off_the_site_ang": 0.0, "bader_charge_e": 0.94, "moment_muB": 2.9, "segregation_on_the_coarser_mesh_eV": 0.006}}, {"height_ang": -5.96, "segregation_energy_eV": {"r2SCAN": 0.001, "PBEsol": 0.004, "RPBE": 0.0}, "r2SCAN": {"without_the_guest": {"neighbours_ang": "12 Ag at 2.903", "bader_charge_e": 0.0}, "neighbours_ang": "12 Ag at 2.893", "move_off_the_site_ang": 0.0, "bader_charge_e": 0.94, "moment_muB": 2.9, "segregation_on_the_coarser_mesh_eV": 0.006}}, {"height_ang": -8.33, "segregation_energy_eV": {"r2SCAN": 0.001}, "r2SCAN": {"without_the_guest": {"neighbours_ang": "12 Ag at 2.903", "bader_charge_e": 0.0}, "neighbours_ang": "12 Ag at 2.893", "move_off_the_site_ang": 0.0, "bader_charge_e": 0.94, "moment_muB": 2.9, "segregation_on_the_coarser_mesh_eV": 0.002}}, {"height_ang": -10.7, "role": "the reference", "stands_at_eV": 0.0, "r2SCAN": {"without_the_guest": {"neighbours_ang": "12 Ag at 2.903", "bader_charge_e": 0.0}, "neighbours_ang": "12 Ag at 2.893", "move_off_the_site_ang": 0.0, "bader_charge_e": 0.94, "moment_muB": 2.9}}], "change_in_the_fault's_energy_for_each_percent_of_those_sites_mJ_per_m2": {"about": "It's an estimate for dilute guests spread at random, with no segregation. One part sums the energies on the 6 atomic planes of Ag nearest the fault, and is uncertain by about 0.7, from the reference alone. The other is from the fault's own stress, as each per cent changes the lattice by −0.016%, taken as alike along all axes.", "r2SCAN": 1.6, "its_parts": {"from_the_sites": 1.7, "from_the_lattice": -0.1}}, "relaxation_volume_at_the_reference_from_the_cell's_pressure_r2SCAN_ang3": -0.8, "clean_fault_r2SCAN": {"energy_mJ_per_m2": 103, "expansion_along_the_normal_ang": 0.07, "volume_for_each_site_ang3": 17.36}, "perfect_crystal_r2SCAN": {"space_group": "Fm-3m (225)", "unstrained_cell_to_which_the_indices_refer": {"a_ang": 4.105, "b_ang": 4.105, "c_ang": 4.105, "alpha": 90.0, "beta": 90.0, "gamma": 90.0}, "bulk_modulus_at_fixed_shape_and_sites_GPa": 103}, "structures_r2SCAN": {"about": "The atoms are those nearest the guest, in Å from it, with z along the fault's normal.", "cell_ang": [[8.708, -5.028, 0.0], [0.0, 10.055, 0.0], [0.755, 0.436, 21.407]], "at_a_height_of_-1.22_ang": ["V 0.000 0.000 0.000", "Ag 0.752 -1.246 2.420", "Ag -0.702 1.274 2.420", "Ag 1.440 2.508 -0.017", "Ag 2.892 -0.007 -0.017", "Ag 1.445 -2.506 -0.013", "Ag -1.448 2.504 -0.013", "Ag -1.450 -2.509 -0.018", "Ag -2.898 -0.001 -0.018", "Ag -1.448 -0.836 -2.373", "Ag 1.443 -0.836 -2.376", "Ag -0.002 1.668 -2.376", "Ag -2.137 -1.234 2.412", "Ag 2.188 1.263 2.410", "Ag 2.896 1.672 -2.383", "Ag -0.003 -3.350 -2.383", "Ag -2.902 1.673 -2.383", "Ag -0.696 -3.754 2.423", "Ag -3.599 1.274 2.423", "Ag 3.653 -1.245 2.424", "Ag 0.748 3.786 2.424", "Ag -0.698 -0.403 4.794", "Ag 2.206 -3.762 2.423", "Ag -2.155 3.792 2.423", "Ag 4.347 2.510 -0.014", "Ag -0.003 5.028 -0.015", "Ag 4.353 -2.517 -0.015", "Ag 2.902 -3.353 -2.385", "Ag -1.453 4.190 -2.385", "Ag 1.448 0.836 -4.755"], "at_the_reference": ["V 0.000 0.000 0.000", "Ag 1.446 2.505 0.000", "Ag 2.892 0.000 0.000", "Ag -1.446 -2.505 0.000", "Ag 1.446 -2.505 0.000", "Ag -2.892 0.000 0.000", "Ag -1.446 2.505 0.000", "Ag 0.000 -1.671 2.362", "Ag 1.447 -0.835 -2.362", "Ag -1.447 0.835 2.362", "Ag 0.000 1.671 -2.362", "Ag 1.447 0.836 2.362", "Ag -1.447 -0.836 -2.362", "Ag 2.901 1.675 -2.369", "Ag -2.901 -1.675 2.369", "Ag 0.000 -3.349 -2.368", "Ag 2.900 -1.675 2.368", "Ag -2.900 1.675 -2.368", "Ag 0.000 3.349 2.368", "Ag 1.451 -0.838 4.740", "Ag 0.000 -1.675 -4.740", "Ag 0.000 1.675 4.740", "Ag -1.451 0.838 -4.740", "Ag 1.451 0.838 -4.741", "Ag -1.451 -0.838 4.741", "Ag 4.354 2.514 0.000", "Ag 0.000 5.028 0.000", "Ag -4.354 2.514 0.000", "Ag 2.905 3.352 2.369", "Ag -4.356 -0.839 -2.369"]}, "run_times": ["r²SCAN relaxation of the perfect crystal, in the DFT code (1 atoms): 11 s on 8 vCPUs (AMD EPYC).", "r²SCAN single points of the perfect crystal, in the DFT code (9 atoms): 43 s on 8 vCPUs (AMD EPYC).", "r²SCAN relaxations and single points along a slip, in the DFT code, 2 runs (9 atoms): 97 to 761 s each on 16 vCPUs (AMD EPYC).", "a search of a guest's sites and forms on the learned potential PET-MAD (108 atoms): 43 s on 16 vCPUs (AMD EPYC).", "r²SCAN runs of the wide cell without a guest, in the DFT code, 2 runs (108 atoms): 81 to 490 s each on 16 vCPUs (AMD EPYC, Intel Xeon 6975P-C).", "r²SCAN relaxation and single point of a guest at one site, in the DFT code, 5 runs (108 atoms): 2,350 to 3,790 s each on 16 vCPUs (AMD EPYC 9755, Intel Xeon 6975P-C).", "PBEsol search for the perfect crystal's volume, in the DFT code (1 atoms): 5 s on 8 vCPUs (AMD EPYC).", "PBEsol single points on r²SCAN's structures, in the DFT code, 4 runs (108 atoms): 496 to 1,293 s each on 16 vCPUs (AMD EPYC, AMD EPYC 9755, Intel Xeon).", "RPBE search for the perfect crystal's volume, in the DFT code (1 atoms): 6 s on 8 vCPUs (AMD EPYC).", "RPBE single points on r²SCAN's structures, in the DFT code, 4 runs (108 atoms): 611 to 838 s each on 16 vCPUs (AMD EPYC, AMD EPYC 9755, Intel Xeon)."]}